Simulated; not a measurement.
{"formula": "Ba8Al3", "space_group": "P-1", "property": "orbital make-up of the electronic states", "method": {"name": "r²SCAN, with Löwdin's projections of the states", "program": "our DFT code", "known_error": "In our tests on 61 crystals, our DFT code and VASP agreed within 0.05 eV on a centre and 1 point on a share nine times in ten, but another choice of orbitals often changes a share by 10 to 60% of itself, and typically moves a centre by 0.1 eV, or by 0.3 for an early metal's d and 0.7 for a metal's p."}, "notes": ["Our DFT code projects the states on free atoms' orbitals, made orthogonal by Löwdin's method, and our own script averages over energy, so counts and shares are approximate.", "A shell's centre is the mean energy of the middle 80% of its filled states, over all its element's atoms, and its marks are the means around their 10% and 90% points. Its count includes its share of the bonds, so a formally empty shell has one too.", "Energies are from the Fermi level, and states are counted down to −17 eV. A shell may have gaps between its marks, so its centre is a mean and needn't be a level. Weight in a distant band can pull a mark far out, and the centre too.", "Densities of states are of both spins, and are converged to about 5%, except beside narrow peaks and in dips. Those at the Fermi level are averaged over about 0.1 eV, so beside a steep edge they take in its tail.", "The rest of the states lies in shells that aren't named, such as most elements' outer s, or in no orbital, as between the atoms. Most metals' empty p shells aren't projected on, so their neighbours' counts and shares take in part of that weight.", "The empty d shell of Ba is projected on for the shares, and not for the counts.", "The d shell of Ba is wide enough to take in part of the neighbours' states, so its weight at the Fermi level can be too high.", "These states are calculated without spin–orbit coupling, which would split Ba 5p."], "caution": "The crystal's structure or ground state is in some doubt; see the notes after the results.", "values": {"filled_shells": {"Ba 5p": {"electrons_per_atom": 6.0, "centre_eV": -14.47, "lower_mark_eV": -14.8, "upper_mark_eV": -14.2}, "Al 3p": {"electrons_per_atom": 3.5, "centre_eV": -0.81, "lower_mark_eV": -2.3, "upper_mark_eV": -0.3}}, "states_at_the_fermi_level_per_eV_per_atom": 0.41, "mean_states_per_eV_per_atom_in_ranges_from_the_fermi_level": {"−1.5 to 0 eV": 0.99, "−0.3 to 0 eV": 0.63, "0 to 0.3 eV": 0.61, "0 to 1.5 eV": 1.25}, "shares_at_the_fermi_level_percent": {"Ba 5d": 65, "Al 3p": 23, "the rest": 12}, "states_at_the_fermi_level_per_eV_per_atom_of_its_element": {"Ba 5d": 0.37, "Al 3p": 0.34}}, "structure": {"cell": {"a": 10.603, "b": 10.625, "c": 10.692, "alpha": 98.96, "beta": 100.54, "gamma": 120.03}, "sites": [["Ba", "2i", 0.0348, 0.4368, 0.3349], ["Ba", "2i", 0.0776, 0.7309, 0.1042], ["Ba", "2i", 0.1182, 0.0967, 0.3515], ["Ba", "2i", 0.2297, 0.3564, 0.699], ["Ba", "2i", 0.2982, 0.0043, 0.8904], ["Ba", "2i", 0.3293, 0.3777, 0.1112], ["Ba", "2i", 0.4562, 0.7883, 0.7008], ["Ba", "2i", 0.4642, 0.7968, 0.3491], ["Al", "1a", 0, 0, 0], ["Al", "1h", 0.5, 0.5, 0.5], ["Al", "2i", 0.1735, 0.8327, 0.4969], ["Al", "2i", 0.3232, 0.6612, 0.9707]], "relaxed_in": "r²SCAN", "starting_structure": "a guess, made by putting other elements into another crystal's structure, and relaxing or resizing it with learned potentials"}, "ground_state": {"method": "r²SCAN", "program": "our DFT code", "energy_above_hull_meV_per_atom": 31, "magnetic_order": "ferromagnetic", "kind_of_order_is_decided_in_this_method": false}, "notes_on_the_results": {"notes": ["Within 1.5 eV of the Fermi level the density of states, per eV and atom and averaged over about 0.1 eV, is highest (1.56) at −0.70 eV. It stays above half of that from −0.97 to −0.23 eV. Within 1.5 eV of the Fermi level it is lowest (0.41) at −1.10 eV.", "The remaining notes are on the crystal's structure and ground state.", "The magnetic order is undecided, since the lowest states are too close to rank with confidence. DFT often gives a metal weak moments that the real one lacks, so this one's may not be real."]}, "run_times": {"this_property": ["Our DFT code, r²SCAN single point with density of states, 4 runs (22 atoms, 4×4×4 k-mesh, 392-point k-mesh for the density of states, spin-polarised): 8.8 to 14 min each on 16 vCPUs (AMD EPYC), summing to 46 min.", "Of these, the runs added for the analysis of the shells (methods run: r²SCAN) used 6.2 vCPU-hours.", "Of these, the runs added for the analysis of the Fermi level (methods run: r²SCAN) used 6.0 vCPU-hours.", "A calculation may also rest on runs that weren't added for it."]}}